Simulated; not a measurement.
{"formula": "Na3GdCl6", "space_group": "R3", "property": "magnetic ordering temperature, exchange couplings and magnons", "method": {"name": "r²SCAN+rVV10 fit to collinear orders' energies, with a classical Monte Carlo", "program": "The DFT code and UppASD 6.0.2", "known_error": "Our tests had too few crystals with such spins to give its error."}, "notes": ["These values belong to the calculated collinear order, which may well not be the real one, and another order would have others.", "The couplings are from the energies of collinear orders, with the relaxed crystal held. 10 runs were made, in cells of up to 40 atoms. The k-meshes have 12 to 25 points.", "The remaining notes are on the crystal's structure and ground state.", "The gap of a halide in r²SCAN+rVV10 is typically 25 to 35% too narrow, by our tests.", "r²SCAN+rVV10 can choose the wrong magnetic order, or give one to a crystal that really has none."], "caution": "The crystal's structure or ground state is in some doubt; see the notes after the results.", "values": {"curie_temperature_K": null}, "structure": {"cell": {"a": 6.912, "c": 18.623}, "sites": [["Na", "3a", 0, 0, 0], ["Na", "3a", 0, 0, 0.199], ["Na", "3a", 0, 0, 0.4947], ["Gd", "3a", 0, 0, 0.6926], ["Cl", "9b", 0.0314, 0.3454, 0.7657], ["Cl", "9b", 0.0336, 0.6683, 0.2676]], "relaxed_in": "r²SCAN+rVV10", "starting_structure": "a guess, made by putting other elements into another crystal's structure, and relaxing or resizing it with learned potentials"}, "ground_state": {"method": "r²SCAN+rVV10", "program": "dft", "energy_above_hull_meV_per_atom": 15, "magnetic_order": "ferromagnetic", "kind_of_order_is_decided_in_this_method": false}, "notes_on_the_results": {"notes": ["They are fitted to E = −Σ J e·e over pairs of unit vectors, so a positive J favours parallel spins. There are 2 couplings, out to 7.4 Å, which take in those of longer bonds. The fit misses the energies by 0.00 meV per spin, where those energies span 0.00 meV per spin. The spins are Gd 7.0 μB, by the orders' net moments.", "No coupling reaches 0.01 meV, so its spins are as good as free, and there are no values.", "The remaining notes are on the crystal's structure and ground state.", "The magnetic order is undecided, since the lowest states are too close to rank with confidence."]}, "run_times": {"this_property": ["r²SCAN+rVV10 single point, 10 runs (spin-polarised): from 5 s (20 atoms, 25 k-points) to 42 s (40 atoms, 12 k-points) on 16 vCPUs, summing to 3.0 min."]}}